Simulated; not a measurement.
{"material": "amorphous Si₇₂Ta₂₈ oxynitride with 8% N", "family": "silicate, aluminate and oxynitride glasses", "design": {"Al": 0, "Mg": 0, "Sr": 0, "La": 0, "Y": 0, "Sc": 0, "Ta": 28, "Ti": 0, "nitrogen": 8}, "nominal_atomic_percent": {"Si": 23.55, "Ta": 9.16, "O": 61.91, "N": 5.38}, "method": "One small cell of this glass, which a learned potential quenched from the melt. r²SCAN in the DFT code relaxed the atoms without spin, in a cell whose volume the potential had set, and HSE06 was run on the result. A gap lies between a cell's highest filled and lowest empty levels at Γ, so tail and defect states count. The formation energy is from the elements' crystals and O₂ and N₂ molecules, with no correction. The quench is many orders of magnitude faster than any real melt's, and the glass has no hydrogen or pores, so a deposited film may be denser or lighter. This composition may crystallise, unmix or lose nitrogen when it is really melted.", "check_against_measurements": "None of these values has been checked against measurements.", "atoms_in_the_cell": {"N": 5, "O": 50, "Si": 20, "Ta": 7}, "shows_crystalline_order": false, "formation_energy_ev_per_atom": -2.693, "r2scan_gap_ev": 3.312, "hse06_gap_ev": 4.307, "relaxation": {"converged": true, "steps": 8, "energy_change_ev": -0.237, "largest_force_left_ev_per_angstrom": 0.047}, "structure_from_the_learned_potential": {"cubic_cell_side_angstrom": 10.826, "positions_angstrom": {"N": [[4.131, 6.593, 4.953], [6.128, 10.329, 10.043], [10.243, 3.545, 7.967], [4.233, 3.877, 1.178], [5.376, 5.184, 7.729]], "O": [[2.796, 8.384, 3.346], [0.059, 9.985, 4.933], [1.931, 8.47, 8.143], [1.47, 0.261, 8.204], [1.388, 5.631, 1.092], [6.612, 7.513, 6.063], [3.938, 2.323, 8.184], [1.846, 5.897, 3.543], [3.947, 10.359, 8.469], [2.782, 10.131, 6.144], [1.65, 7.759, 5.371], [3.779, 5.961, 9.813], [1.918, 2.208, 1.758], [5.519, 7.769, 8.903], [10.714, 4.343, 2.938], [5.388, 1.776, 5.842], [9.136, 8.167, 0.641], [7.044, 5.069, 4.867], [10.167, 9.854, 9.826], [6.286, 9.597, 4.436], [0.56, 2.081, 3.996], [0.559, 1.437, 10.459], [8.906, 1.501, 9.369], [4.705, 3.996, 5.495], [9.855, 0.219, 7.169], [8.017, 8.498, 9.113], [9.258, 5.392, 6.321], [5.514, 9.468, 1.829], [7.508, 10.648, 1.991], [6.44, 9.721, 7.347], [0.6, 4.182, 5.565], [2.096, 0.099, 3.292], [10.402, 8.44, 7.004], [6.284, 5.724, 10.354], [5.59, 1.392, 0.827], [8.44, 9.436, 5.649], [3.244, 1.11, 10.571], [7.519, 3.462, 6.889], [6.886, 3.639, 1.179], [5.584, 2.578, 3.236], [8.423, 4.376, 10.056], [0.765, 6.026, 7.465], [10.516, 7.391, 9.33], [3.183, 2.283, 4.172], [6.289, 2.245, 8.806], [8.13, 5.886, 1.427], [7.798, 8.102, 2.861], [10.276, 6.883, 2.584], [2.119, 3.452, 10.226], [9.09, 3.288, 4.713]], "Si": [[6.506, 9.084, 8.879], [0.56, 7.562, 7.944], [4.706, 2.599, 4.595], [9.415, 8.422, 9.921], [6.245, 10.661, 0.904], [6.801, 9.405, 2.897], [8.83, 7.256, 1.918], [1.959, 1.694, 3.283], [0.61, 5.73, 2.53], [6.898, 9.097, 5.893], [10.671, 3.48, 4.314], [8.24, 4.319, 5.633], [10.706, 4.783, 6.902], [5.277, 6.178, 9.152], [1.957, 2.006, 0.157], [7.398, 4.925, 0.376], [2.684, 7.036, 4.311], [2.544, 9.955, 7.76], [9.897, 9.74, 6.2], [5.517, 2.899, 1.634]], "Ta": [[8.577, 3.165, 8.625], [10.563, 0.583, 8.957], [4.741, 0.967, 9.44], [5.576, 5.942, 5.817], [2.955, 4.852, 0.281], [1.876, 9.547, 4.6], [5.367, 3.139, 7.306]]}}, "structure_relaxed_by_dft": {"cubic_cell_side_angstrom": 10.826, "positions_angstrom": {"N": [[4.218, 6.608, 4.785], [6.117, 10.322, 10.022], [10.23, 3.419, 7.99], [4.219, 3.87, 1.144], [5.305, 5.185, 7.692]], "O": [[2.69, 8.391, 3.354], [0.094, 9.923, 4.912], [1.981, 8.436, 8.179], [1.464, 0.198, 8.259], [1.475, 5.656, 1.226], [6.62, 7.519, 6.081], [3.915, 2.313, 8.187], [1.742, 5.932, 3.723], [3.963, 10.374, 8.512], [2.833, 10.15, 6.208], [1.821, 7.808, 5.528], [3.748, 5.981, 9.809], [1.888, 2.207, 1.762], [5.516, 7.757, 8.871], [10.723, 4.343, 2.992], [5.26, 1.788, 5.821], [9.142, 8.199, 0.608], [7.096, 5.096, 4.85], [10.118, 9.916, 9.764], [6.316, 9.598, 4.416], [0.563, 2.053, 4.021], [0.545, 1.434, 10.453], [8.798, 1.445, 9.343], [4.793, 4.041, 5.459], [9.883, 0.18, 7.134], [8.015, 8.489, 9.093], [9.249, 5.318, 6.419], [5.524, 9.437, 1.813], [7.51, 10.639, 1.966], [6.473, 9.729, 7.324], [0.595, 4.133, 5.622], [2.283, 0.171, 3.408], [10.437, 8.407, 6.999], [6.242, 5.706, 10.321], [5.577, 1.368, 0.798], [8.477, 9.384, 5.616], [3.233, 1.176, 10.566], [7.49, 3.411, 6.881], [6.877, 3.631, 1.143], [5.589, 2.566, 3.203], [8.393, 4.387, 9.989], [0.763, 5.974, 7.529], [10.548, 7.429, 9.33], [3.161, 2.498, 4.112], [6.259, 2.265, 8.804], [8.121, 5.9, 1.358], [7.798, 8.086, 2.822], [10.256, 6.873, 2.564], [2.041, 3.496, 10.241], [9.094, 3.276, 4.742]], "Si": [[6.501, 9.071, 8.848], [0.604, 7.548, 7.939], [4.698, 2.667, 4.556], [9.426, 8.449, 9.883], [6.242, 10.627, 0.885], [6.815, 9.392, 2.873], [8.832, 7.255, 1.871], [1.979, 1.738, 3.305], [0.61, 5.741, 2.606], [6.925, 9.085, 5.872], [10.667, 3.453, 4.348], [8.23, 4.305, 5.647], [10.704, 4.721, 6.965], [5.238, 6.165, 9.124], [1.917, 2.042, 0.16], [7.383, 4.924, 0.318], [2.687, 7.066, 4.354], [2.554, 9.937, 7.805], [9.927, 9.699, 6.184], [5.514, 2.896, 1.606]], "Ta": [[8.524, 3.11, 8.615], [10.536, 0.649, 8.909], [4.739, 0.994, 9.464], [5.577, 5.952, 5.768], [2.948, 4.869, 0.286], [1.924, 9.583, 4.656], [5.325, 3.131, 7.286]]}}, "run_times": ["a learned potential's quench at 7 K/ps in LAMMPS, 4 melts to a run, 4 runs (397 to 401 atoms): 2,988 to 3,151 s each on 4 vCPUs (Intel Xeon).", "a learned potential's quench of 6 small cells in LAMMPS (80 atoms): 145 s on 4 vCPUs (AMD EPYC).", "r²SCAN relaxation, 6 runs (80 to 83 atoms): 34 to 46 s each on 16 vCPUs (AMD EPYC).", "r²SCAN single point, 6 runs (80 to 83 atoms): 5 to 12 s each on 16 vCPUs (AMD EPYC, Intel Xeon).", "HSE06 single point, 6 runs (80 to 83 atoms): 14 to 42 s each on 16 vCPUs (AMD EPYC, Intel Xeon)."]}